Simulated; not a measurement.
{"series": "Ordered monolayers: C–H* + R–CH=CH₂ → C–CH₂CH₂R*; diamond(111), with one H on each top C atom; 4.56 molecules per nm²", "what_changes": "the tail", "about": "These values are gathered from the members' own records, and the series may have further members that aren't given here. A pair of members is compared in the methods that have both. The methods disagree on it if two put it in opposite orders, each by more than any stated margin, and it's otherwise too close to tell if one is within that margin. Signs are counted likewise. A percentage is null where the mean size is within the margin. Agreement between methods doesn't show that they're right.", "quantities": [{"quantity": "the energy of the equation, per molecule, in eV", "methods_and_checks": ["Plane-wave PAW DFT in VASP 6.6.1, at 0 K with no vibrations. rev-vdW-DF2 relaxed the structures, and r²SCAN+rVV10, optB88-vdW and BEEF-vdW are single points on those. These calculations missed our marks against measured monolayers, as their changes of work function are off by 69 to 87%, mostly too negative, and their energies are unchecked. A second, harder search of 55 random layers found a packing over 0.1 eV lower for 3 of them, by up to 0.3 eV (16%). It moved their changes of work function, which depend strongly on the packing, by about 0.14 eV (12%) on average, and by up to 1.6 eV."], "members": [{"member": "R = butyl", "rev-vdW-DF2": -0.66, "r²SCAN+rVV10": -0.71, "optB88-vdW": -0.77, "BEEF-vdW": -0.27}, {"member": "R = phenyl", "rev-vdW-DF2": -0.65, "r²SCAN+rVV10": -0.75, "optB88-vdW": -0.78, "BEEF-vdW": -0.13}, {"member": "R = octyl", "rev-vdW-DF2": -0.97, "r²SCAN+rVV10": -1.06, "optB88-vdW": -1.25, "BEEF-vdW": -0.41}, {"member": "R = dodecyl", "rev-vdW-DF2": -1.32, "r²SCAN+rVV10": -1.41, "optB88-vdW": -1.74, "BEEF-vdW": -0.69}, {"member": "R = octadecyl", "rev-vdW-DF2": -1.84, "r²SCAN+rVV10": -1.95, "optB88-vdW": -2.47, "BEEF-vdW": -0.99}], "agreement": {"margin": 0.1, "all methods": {"on_each_member's_sign": {"agree": 5, "disagree": 0}, "on_each_pair's_order": {"agree": 9, "disagree": 0, "too_close_to_tell": 1}}, "r²SCAN+rVV10 against rev-vdW-DF2": {"on_each_member's_sign": {"agree": 5, "disagree": 0}, "on_each_pair's_order": {"agree": 9, "disagree": 0, "too_close_to_tell": 1}, "mean_difference": -0.088, "mean_absolute_difference_as_percent_of_the_mean_size": 8.1, "mean_absolute_difference_in_changes_between_members_as_percent_of_their_mean_size": 4.3}, "optB88-vdW against rev-vdW-DF2": {"on_each_member's_sign": {"agree": 5, "disagree": 0}, "on_each_pair's_order": {"agree": 9, "disagree": 0, "too_close_to_tell": 1}, "mean_difference": -0.314, "mean_absolute_difference_as_percent_of_the_mean_size": 28.9, "mean_absolute_difference_in_changes_between_members_as_percent_of_their_mean_size": 43.8}, "BEEF-vdW against rev-vdW-DF2": {"on_each_member's_sign": {"agree": 5, "disagree": 0}, "on_each_pair's_order": {"agree": 9, "disagree": 0, "too_close_to_tell": 1}, "mean_difference": 0.59, "mean_absolute_difference_as_percent_of_the_mean_size": 54.2, "mean_absolute_difference_in_changes_between_members_as_percent_of_their_mean_size": 33.9}}}, {"quantity": "the change of work function, in eV", "methods_and_checks": ["Plane-wave PAW DFT in VASP 6.6.1, at 0 K with no vibrations. rev-vdW-DF2 relaxed the structures, and r²SCAN+rVV10, optB88-vdW and BEEF-vdW are single points on those. These calculations missed our marks against measured monolayers, as their changes of work function are off by 69 to 87%, mostly too negative, and their energies are unchecked. A second, harder search of 55 random layers found a packing over 0.1 eV lower for 3 of them, by up to 0.3 eV (16%). It moved their changes of work function, which depend strongly on the packing, by about 0.14 eV (12%) on average, and by up to 1.6 eV."], "members": [{"member": "R = butyl", "rev-vdW-DF2": -0.44, "r²SCAN+rVV10": -0.39, "optB88-vdW": -0.41, "BEEF-vdW": -0.41}, {"member": "R = phenyl", "rev-vdW-DF2": -0.25, "r²SCAN+rVV10": -0.19, "optB88-vdW": -0.22, "BEEF-vdW": -0.23}, {"member": "R = octyl", "rev-vdW-DF2": -0.44, "r²SCAN+rVV10": -0.4, "optB88-vdW": -0.42, "BEEF-vdW": -0.42}, {"member": "R = dodecyl", "rev-vdW-DF2": -0.45, "r²SCAN+rVV10": -0.4, "optB88-vdW": -0.43, "BEEF-vdW": -0.43}, {"member": "R = octadecyl", "rev-vdW-DF2": -0.45, "r²SCAN+rVV10": -0.4, "optB88-vdW": -0.42, "BEEF-vdW": -0.42}], "agreement": {"margin": 0.3, "all methods": {"on_each_member's_sign": {"agree": 4, "disagree": 0, "too_close_to_tell": 1}, "on_each_pair's_order": {"agree": 0, "disagree": 0, "too_close_to_tell": 10}}, "r²SCAN+rVV10 against rev-vdW-DF2": {"on_each_member's_sign": {"agree": 4, "disagree": 0, "too_close_to_tell": 1}, "on_each_pair's_order": {"agree": 0, "disagree": 0, "too_close_to_tell": 10}, "mean_difference": 0.05, "mean_absolute_difference_as_percent_of_the_mean_size": 12.3, "mean_absolute_difference_in_changes_between_members_as_percent_of_their_mean_size": null}, "optB88-vdW against rev-vdW-DF2": {"on_each_member's_sign": {"agree": 4, "disagree": 0, "too_close_to_tell": 1}, "on_each_pair's_order": {"agree": 0, "disagree": 0, "too_close_to_tell": 10}, "mean_difference": 0.026, "mean_absolute_difference_as_percent_of_the_mean_size": 6.4, "mean_absolute_difference_in_changes_between_members_as_percent_of_their_mean_size": null}, "BEEF-vdW against rev-vdW-DF2": {"on_each_member's_sign": {"agree": 4, "disagree": 0, "too_close_to_tell": 1}, "on_each_pair's_order": {"agree": 0, "disagree": 0, "too_close_to_tell": 10}, "mean_difference": 0.024, "mean_absolute_difference_as_percent_of_the_mean_size": 5.9, "mean_absolute_difference_in_changes_between_members_as_percent_of_their_mean_size": null}}}]}